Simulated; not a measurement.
{"formula": "Ba2As3O6Br", "space_group": "P2_1/m", "property": "orbital make-up of the electronic states", "method": {"name": "r²SCAN, with Löwdin's projections of the states", "program": "our DFT code", "known_error": "In our tests on 61 crystals, our DFT code and VASP agreed within 0.05 eV on a centre and 1 point on a share nine times in ten, but another choice of orbitals often changes a share by 10 to 60% of itself, and typically moves a centre by 0.1 eV, or by 0.3 for an early metal's d and 0.7 for a metal's p."}, "notes": ["Our DFT code projects the states on free atoms' orbitals, made orthogonal by Löwdin's method, and our own script averages over energy, so counts and shares are approximate.", "A shell's centre is the mean energy of the middle 80% of its filled states, over all its element's atoms, and its marks are the means around their 10% and 90% points. Its count includes its share of the bonds, so a formally empty shell has one too.", "What a shell has below the lowest energy that is counted, as in the 2s bands of N, O and F, is left out, so its count can be short.", "Energies are from the valence-band top, and states are counted down to −12 eV, or −17 for Ba 5p and As 4s. A shell may have gaps between its marks, so its centre is a mean and needn't be a level. Weight in a distant band can pull a mark far out, and the centre too.", "The shares of the highest filled and the lowest empty state are means over any states that are degenerate with them. Those within 0.3 eV can differ, since a flatter band nearby can outweigh that state.", "The rest of the states lies in shells that aren't named, such as most elements' outer s, or in no orbital, as between the atoms. Most metals' empty p shells aren't projected on, so their neighbours' counts and shares take in part of that weight.", "The empty d shell of Ba is projected on for the shares, and not for the counts.", "The d shell of Ba is wide enough to take in part of the neighbours' states, so its weight in the filled states can be too high.", "These states are calculated without spin–orbit coupling, which would split Ba 5p and Br 4p.", "The remaining notes are on the crystal's structure and ground state.", "The gap in r²SCAN is typically 20 to 30% too narrow, by our tests."], "structure": {"cell": {"a": 8.35, "b": 5.464, "c": 11.245, "beta": 106.81}, "sites": [["Ba", "2e", 0.0797, 0.25, 0.2115], ["Ba", "2e", 0.1629, 0.25, 0.614], ["As", "2e", 0.5999, 0.25, 0.8393], ["As", "2e", 0.6082, 0.25, 0.1772], ["As", "2e", 0.7174, 0.25, 0.5831], ["O", "2e", 0.7574, 0.25, 0.7631], ["O", "2e", 0.8023, 0.25, 0.2815], ["O", "4f", 0.145, 0.5118, 0.413], ["O", "4f", 0.4764, 0.0048, 0.7483], ["Br", "2e", 0.1764, 0.25, 0.9368]], "relaxed_in": "r²SCAN", "starting_structure": "a guess, made by putting other elements into another crystal's structure, and relaxing or resizing it with learned potentials"}, "values": {"filled_shells": {"Ba 5p": {"electrons_per_atom": 5.9, "centre_eV": -11.02, "lower_mark_eV": -11.4, "upper_mark_eV": -10.0}, "As 4s": {"electrons_per_atom": 1.3, "centre_eV": -6.93, "lower_mark_eV": -10.8, "upper_mark_eV": -0.5}, "As 4p": {"electrons_per_atom": 1.8, "centre_eV": -3.77, "lower_mark_eV": -6.4, "upper_mark_eV": -0.6}, "O 2p": {"electrons_per_atom": 5.0, "centre_eV": -2.94, "lower_mark_eV": -7.1, "upper_mark_eV": -0.8}, "Br 4p": {"electrons_per_atom": 5.7, "centre_eV": -1.55, "lower_mark_eV": -2.3, "upper_mark_eV": -1.0}}, "shares_within_0.3_eV_of_the_valence_band_top_percent": {"O 2p": 56, "As 4p": 19, "As 4s": 16, "Br 4p": 3, "Ba 5d": 3, "the rest": 3}, "shares_within_0.3_eV_of_the_conduction_band_bottom_percent": {"As 4p": 51, "O 2p": 16, "Ba 5d": 12, "As 4s": 2, "Br 4p": 1, "the rest": 19}, "shares_of_the_highest_filled_state_percent": {"O 2p": 60, "As 4s": 18, "As 4p": 17, "Ba 5d": 2, "the rest": 3}, "shares_of_the_lowest_empty_state_percent": {"As 4p": 53, "Ba 5d": 15, "O 2p": 11, "As 4s": 4, "the rest": 18}}, "ground_state": {"method": "r²SCAN", "program": "our DFT code", "energy_above_hull_meV_per_atom": 0, "magnetic_order": "none"}, "notes_on_the_results": {"notes": ["The highest energy at which Ba 5p holds most of the states is −10.57 eV, with no empty range between that and the next filled states."]}, "run_times": {"this_property": ["Our DFT code, r²SCAN single point with density of states, 2 runs (24 atoms, 60 k-points, 420-point k-mesh for the density of states): 2.0 to 2.3 min each on 16 vCPUs (Intel Xeon).", "Of these, the runs added for the analysis of the shells (methods run: r²SCAN) used 37 vCPU-minutes.", "Of these, the runs added for the analysis of the band edges (methods run: r²SCAN) used 32 vCPU-minutes.", "A calculation may also rest on runs that weren't added for it."]}}